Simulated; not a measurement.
{"series": "Adsorption of HNMe2 on amorphous HfO₂", "what_changes": "how the surface is ended", "about": "These values are gathered from the members' own records, and the series may have further members that aren't given here. A pair of members is compared in the methods that have both. The methods disagree on it if two put it in opposite orders, each by more than any stated margin, and it's otherwise too close to tell if one is within that margin. Signs are counted likewise. A percentage is null where the mean size is within the margin. Agreement between methods doesn't show that they're right.", "quantities": [{"quantity": "adsorption energy, in eV", "methods_and_checks": ["Plane-wave PAW DFT, with one adsorbate in a periodic slab's cell. A learned potential proposed the poses, r²SCAN+rVV10 relaxed the best, and the other functionals took its lowest structure, which they relaxed again on metals and left as it was elsewhere, so another form may be lower in them. Each value is for the lowest structure found in which the adsorbate stays whole, counted from the clean slab and the free adsorbate, and is negative for binding. A member that reacted in every start, or in effect in its lowest structure, is missing. Reactions weren't searched for and no barrier was calculated, so a member with no remark on a lower product may be only metastable too. Members can also differ in their cell, as each one's coverage shows, and unlike surfaces in their slab's thickness and in how fully they're ended."], "members": [{"member": "bare amorphous HfO₂", "note": "0.8 per nm²; N bonded to the surface's Hf at 2.31 Å, hydrogen-bonded; its class is unchecked against measurements", "r²SCAN+rVV10": -2.03, "rev-vdW-DF2": -1.84, "RPBE-D3": -1.75, "HSE06-D3": -2.03, "ωB97M-V": -2.07}, {"member": "amorphous HfO₂ with 6.7 F per nm²", "note": "0.8 per nm²; N bonded to the surface's Hf at 2.36 Å, hydrogen-bonded, with 1 Hf–F bond of the slab opened; counted from a metastable form of the clean slab; its class is unchecked against measurements", "r²SCAN+rVV10": -1.79, "rev-vdW-DF2": -1.58, "RPBE-D3": -1.55, "HSE06-D3": -1.75, "ωB97M-V": -1.77}, {"member": "amorphous HfO₂ with 6.7 OH per nm²", "note": "0.8 per nm²; N bonded to the surface's Hf at 2.43 Å, reaching below the outermost atoms; its class is unchecked against measurements", "r²SCAN+rVV10": -1.36, "rev-vdW-DF2": -1.18, "RPBE-D3": -1.2, "HSE06-D3": -1.36, "ωB97M-V": -1.42}], "agreement": {"margin": 0.05, "all methods": {"on_each_member's_sign": {"agree": 3, "disagree": 0}, "on_each_pair's_order": {"agree": 3, "disagree": 0}}, "rev-vdW-DF2 against r²SCAN+rVV10": {"on_each_member's_sign": {"agree": 3, "disagree": 0}, "on_each_pair's_order": {"agree": 3, "disagree": 0}, "mean_difference": 0.193, "mean_absolute_difference_as_percent_of_the_mean_size": 11.2, "mean_absolute_difference_in_changes_between_members_as_percent_of_their_mean_size": 4.5}, "RPBE-D3 against r²SCAN+rVV10": {"on_each_member's_sign": {"agree": 3, "disagree": 0}, "on_each_pair's_order": {"agree": 3, "disagree": 0}, "mean_difference": 0.227, "mean_absolute_difference_as_percent_of_the_mean_size": 13.1, "mean_absolute_difference_in_changes_between_members_as_percent_of_their_mean_size": 17.9}, "HSE06-D3 against r²SCAN+rVV10": {"on_each_member's_sign": {"agree": 3, "disagree": 0}, "on_each_pair's_order": {"agree": 3, "disagree": 0}, "mean_difference": 0.0133, "mean_absolute_difference_as_percent_of_the_mean_size": 0.8, "mean_absolute_difference_in_changes_between_members_as_percent_of_their_mean_size": 6.0}, "ωB97M-V against r²SCAN+rVV10": {"on_each_member's_sign": {"agree": 3, "disagree": 0}, "on_each_pair's_order": {"agree": 3, "disagree": 0}, "mean_difference": -0.0267, "mean_absolute_difference_as_percent_of_the_mean_size": 2.3, "mean_absolute_difference_in_changes_between_members_as_percent_of_their_mean_size": 11.9}}}]}